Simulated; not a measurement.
{"property": "migration barrier, by several methods", "host": "GaP", "host_structure": "zinc-blende", "defect": "interstitial Al", "charge": 3, "unpaired_electrons": 0, "definition": "The highest point of the lowest path that was found on which the guest can travel without end in at least one direction, counted from the defect's lowest form (a form is a relaxed local minimum), at a fixed charge and spin. As for diffusion in equilibrium, the path needn't pass through that form, though a guest that starts there has to get out of it first. The guest may take a host atom's site while that atom stays beside it (within 3.3 Å for the lowest form, unless the path has a lower one, and about 4.7 Å on the way, or 0.3 Å more in the larger cell). It leaves out the energy to form the defect, and any trapping at others. That path is r²SCAN's, for travel in all three dimensions. A rough first look in r²SCAN tried the charges +3 and +1. This one was taken as the lowest of those over part of the gap. It needn't be the stable one at a given Fermi level.", "in_every_method": "The structures are r²SCAN's, in fixed supercells on the host's r²SCAN lattice, and the other methods' values are at those. A method shares the doubts of those that it builds on. There is no zero-point, thermal or spin–orbit term, and the two functionals have no added dispersion term. The values are for supercells with no spin polarisation, and a state with opposite moments on two parts of the defect can be lower. A charged cell has a uniform background, and no correction, which would nearly cancel in a barrier.", "check_against_measurements": "The measured barriers were of guests and vacancies, mostly in silicon, all under 2.1 eV, and none of a halogen. RPA+ and CCSD(T) came no nearer than r²SCAN. The search can miss a lower form or path, which no later method would mend, and a measured barrier can include trapping or be along a harder direction.", "methods": [{"method": "r²SCAN", "program": "dft", "how": "Plane-wave PAW DFT, on the host's r²SCAN lattice, with the supercell fixed and all atoms free. Forms were relaxed from many starts and joined by climbing-image elastic bands, in r²SCAN at 420 eV, in 64 sites with 2×2×2 k-points. The search then went on from its low forms and hops in 216 sites with one mean-value k-point. In all it took 56 relaxations and 29 bands in r²SCAN. r²SCAN's barrier is from single points on the deciding structures, at 520 eV with 2×2×2 k-points. Those runs were made earlier, and aren't among the times below.", "known_error": "It missed 20 measured barriers in covalent semiconductors by 0.11 eV on average (at worst 0.75 too low).", "barrier_eV": 1.18}, {"method": "HSE06", "program": "dft", "how": "r²SCAN's value, plus the change from r²SCAN to HSE06 in self-consistent single points, in 64 sites at 520 eV with 2×2×2 k-points.", "known_error": "It missed 20 measured barriers in covalent semiconductors by 0.14 eV on average (at worst 0.76 too low).", "barrier_eV": 1.22}, {"method": "RPA+ on r²SCAN's orbitals", "program": "dft", "how": "r²SCAN's value, plus the change from r²SCAN to exact exchange with random-phase correlation and a local short-range correction, evaluated once on r²SCAN's orbitals. That is for the whole cell of 64 sites at 500 eV, without the cores' correlation, at the one k-point (½, ½, 0).", "known_error": "It missed 19 measured barriers in covalent semiconductors by 0.11 eV on average (at worst 0.78 too low). Another k-point moved its change by up to 0.24 eV in a test with a small gap, and by 0.03 or less in four others.", "barrier_eV": 1.18, "each_run_with_its_scf": ["17.4 minutes on 32 vCPUs, with 18 GiB", "14.2 minutes on 32 vCPUs, with 18 GiB"]}, {"method": "RPA+ on HSE06's orbitals", "program": "dft", "how": "HSE06's value, plus the change from HSE06 to exact exchange with random-phase correlation and a local short-range correction, evaluated once on HSE06's orbitals. That is for the whole cell of 64 sites at 500 eV, without the cores' correlation, at the one k-point (½, ½, 0).", "known_error": "It missed 20 measured barriers in covalent semiconductors by 0.11 eV on average (at worst 0.77 too low). Other k-points moved its change by up to 0.05 eV in five hops in Si and Ge.", "barrier_eV": 1.18, "each_run_with_its_scf": ["17.0 minutes on 32 vCPUs, with 23 GiB", "17.9 minutes on 32 vCPUs, with 23 GiB"]}, {"method": "CCSD(T) embedded in RPA+", "program": "dft", "how": "The value in RPA+ on HSE06's orbitals, plus the change when coupled cluster with singles, doubles and perturbative triples replaces it for 62 electrons on and around 1 Al, 4 P and 3 Ga, in the same cell and at the same k-point. It keeps about 8 to 11 virtual natural orbitals for each occupied one, with an MP2 correction for more. The rest of the crystal stays in RPA+.", "known_error": "It missed 20 measured barriers in covalent semiconductors by 0.11 eV on average (at worst 0.73 too low). A larger region or more virtual orbitals moved it by up to 0.03 eV in five simple closed-shell hops.", "doubts": ["Some of these results are doubtful; see the notes after them."], "barrier_eV": 1.16, "each_run_with_its_scf_and_rpa": ["51.4 minutes on 32 vCPUs, with 39 GiB", "58.0 minutes on 32 vCPUs, with 39 GiB"], "notes_on_the_results": {"doubts": ["The region's orbitals weren't clearly set apart from the rest in both structures, so the two regions may not be alike."]}}], "warnings_in_those_runs": {"correlation_precision": "With these settings, the correlated method runs partly below double precision."}, "structures": {"about": "r²SCAN's places in the smaller cell, in Å, of the atoms near the change, at the minimum and then at the saddle, where like atoms are paired by nearness. The saddle needn't lie beside the minimum, so the arrows needn't show a single hop, and an atom's periodic image may be nearer to the guest than the place that is shown. A star marks CCSD(T)'s region.", "unit_cell_ang": [[5.451, 0.0, 0.0], [0.0, 5.451, 0.0], [0.0, 0.0, 5.451]], "supercell_ang": [[0.0, 0.0, 10.902], [10.902, 0.0, 0.0], [0.0, 10.902, 0.0]], "atoms": ["Al* 0.00 0.00 0.00 → -0.86 -0.86 -0.86", "P* -1.36 -1.36 1.37 → -1.37 -1.37 1.38", "P* -1.37 1.37 -1.36 → -1.37 1.37 -1.37", "P* 1.36 -1.36 -1.37 → 1.37 -1.37 -1.37", "P* 1.36 1.37 1.36 → 1.37 1.37 1.37", "Ga* 0.00 -2.87 0.00 → 0.10 -3.02 0.10", "Ga* 0.00 0.00 -2.87 → 0.10 0.10 -3.02", "Ga* -2.87 0.00 0.00 → -3.02 0.10 0.10", "Ga 2.87 0.00 0.00 → 2.74 0.04 0.04", "Ga 0.00 2.87 0.00 → 0.04 2.74 0.04", "Ga 0.00 0.00 2.87 → 0.04 0.04 2.74", "Ga -2.74 -2.74 -2.74 → -2.72 -2.72 -2.72"]}, "run_times": ["r²SCAN single point, in the DFT code, 2 runs (65 atoms): 20 s each on 16 vCPUs (AMD EPYC).", "HSE06 single point, in the DFT code, 2 runs (65 atoms): 115 s each on 16 vCPUs (AMD EPYC).", "RPA+ single point on r²SCAN's orbitals, in the DFT code, 2 runs (65 atoms): 854 to 1,043 s each on 32 vCPUs (AMD EPYC).", "RPA+ single point on HSE06's orbitals, in the DFT code, 2 runs (65 atoms): 1,020 to 1,075 s each on 32 vCPUs (AMD EPYC).", "CCSD(T) within RPA+ single point on HSE06's orbitals, in the DFT code, 2 runs (65 atoms): 3,084 to 3,482 s each on 32 vCPUs (AMD EPYC)."]}